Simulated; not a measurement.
{"formula": "BaMn4Sb12", "space_group": "Im-3", "property": "altermagnetism and spin splitting", "method": {"name": "r²SCAN+rVV10", "program": "dft", "known_error": "Its classing of a given order agreed with a second analysis for all 137 antiferromagnets in our tests, so it is as sure as the calculated order and structure."}, "notes": ["The values leave out spin–orbit coupling.", "The remaining notes are on the crystal's structure and ground state.", "r²SCAN+rVV10 can give a metal moments that are too large, or that the real one lacks, and can choose the wrong order."], "caution": "The crystal's structure or ground state is in some doubt; see the notes after the results.", "structure": {"cell": {"a": 9.592}, "sites": [["Ba", "2a", 0, 0, 0], ["Mn", "8c", 0.25, 0.25, 0.25], ["Sb", "24g", 0, 0.1521, 0.3443]], "relaxed_in": "r²SCAN+rVV10", "starting_structure": "a guess, made by putting other elements into another crystal's structure, and relaxing or resizing it with learned potentials"}, "values": {"is_altermagnet": false, "largest_spin_moment_within_a_sphere_μB": 3.59, "best_other_order_less_best_altermagnet_meV_per_magnetic_atom": -40}, "ground_state": {"method": "r²SCAN+rVV10", "program": "dft", "energy_above_hull_meV_per_atom": 55, "magnetic_order": "antiferromagnetic"}, "notes_on_the_results": {"notes": ["In the calculated order, spins are opposed in 1/3 of the Mn–Mn pairs at 4.80 Å and in 2/3 at 6.78 Å. The real crystal's pattern can be another.", "It isn't an altermagnet, since a translation takes one spin's atoms to the other's, which makes the two spins' bands the same at every k-point. Of the orders that were searched, the best altermagnet lies 40 meV per Mn higher. That compares the best order of each sort on the structure and k-points of the search's rougher runs, and so leaves out what each gains by relaxing.", "The remaining notes are on the crystal's structure and ground state.", "In its magnetic order, a distortion strains the crystal by up to 0.6% and shifts atoms by up to 0.02 Å, which is averaged out in the structure that is given."]}}